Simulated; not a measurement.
{"formula": "Fe3Rh4Zn", "space_group": "R-3m", "property": "plasma frequency and Fermi velocity", "method": {"name": "r²SCAN", "program": "The DFT code and BoltzTraP2 26.3.1", "known_error": "In our tests on 28 metals, its plasma frequencies missed the measured ones by 13% in the median and were mostly too high, most of all in the magnets Fe and FeSn, at 1.7 and 2.6 times the measured."}, "notes": ["BoltzTraP2 interpolated the bands from 512 irreducible k-points. The sums over the Fermi surface are at 300 K, without spin–orbit coupling. The plasma frequency is Drude's, unscreened. All electrons are taken to have one mean free path λ, which isn't calculated. Correlations that make electrons heavier are left out.", "These are the figures of the magnetic order that is given, and can change much with that order.", "The remaining notes are on the crystal's structure and ground state.", "r²SCAN can give a metal moments that are too large, or that the real one lacks, and can choose the wrong order."], "caution": "The crystal's structure or ground state is in some doubt; see the notes after the results.", "values": {"plasma_frequency_eV": 4.4, "rms_fermi_velocity_1e5_m_per_s": 5.73, "resistivity_times_mean_free_path_1e-16_ohm_m2": 23.1, "lowest_plasma_frequency_eV": 4.38, "highest_plasma_frequency_eV": 4.4, "resistivity_times_mean_free_path_along_best_axis_1e-16_ohm_m2": 21.5, "resistivity_times_mean_free_path_along_worst_axis_1e-16_ohm_m2": 27.0, "spin_polarisation_of_current_percent": 93}, "structure": {"cell": {"a": 4.229, "c": 20.74}, "sites": [["Fe", "3a", 0, 0, 0], ["Fe", "6c", 0, 0, 0.2481], ["Rh", "6c", 0, 0, 0.123], ["Rh", "6c", 0, 0, 0.3729], ["Zn", "3b", 0, 0, 0.5]], "relaxed_in": "r²SCAN", "starting_structure": "a guess, made by putting other elements into another crystal's structure, and relaxing or resizing it with learned potentials"}, "ground_state": {"method": "r²SCAN", "program": "dft", "energy_above_hull_meV_per_atom": 0, "magnetic_order": "ferromagnetic"}, "notes_on_the_results": {"notes": ["The plasma frequency is 4.40 eV in the ab plane and 4.38 along c, with a root mean square of 4.40.", "The resistivity times λ is 21.5 × 10⁻¹⁶ Ω m² in the ab plane and 27.0 along c, with a harmonic mean of 23.1.", "The mean plasma frequency is 4.31 eV for the majority spin and 0.84 eV for the minority spin, which add in squares. In these sums the two spins have 0.07 and 0.23 states per eV and atom, with root-mean-square velocities of 11.4 and 1.25 × 10⁵ m/s. With one relaxation time, the current's spin polarisation is 93%, in favour of the majority spin.", "The remaining notes are on the crystal's structure and ground state.", "The ground state leaves out spin–orbit coupling, which is strong on Rh, and can change or remove the moments, and with them the order and any gap."]}, "run_times": {"this_property": ["r²SCAN single point with band energies, 6 runs (8 atoms, 864 k-points, spin-polarised): from 11 s (bands at 98 k-points) to 25 s (bands at 320 k-points) on 16 vCPUs (AMD EPYC), summing to 1.9 min.", "BoltzTraP2, band interpolation and Boltzmann transport, 3 runs (8 atoms, 9 bands): from 24 s (213 irreducible k-points) to 26 s (512 irreducible k-points) on 4 vCPUs (Intel Xeon), summing to 76 s.", "Together these used 36 vCPU-minutes."]}}